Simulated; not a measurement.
{"title": "Diffusion of Nb through hexagonal VN, as an interstitial", "series": ["Guests in hexagonal VN, between the sites", "Nb in conducting nitrides, between the sites"], "method": "Plane-wave PAW DFT in our DFT code, in a neutral periodic cell of the ideal crystal, of fixed size, at 0 K, with no zero-point energy or spin–orbit coupling. The learned potential PET-OMat-S 1.0 proposed starting structures, and gives none of the values. r²SCAN relaxed them with quicker settings: a 2×2×2 k-mesh, a smearing of 0.2 eV, coarser grids, larger cores for a host's late metals, and plane waves that fade out around 390 eV. r²SCAN's energies are single points at those structures, on a 6×6×6 mesh (interpolated from a coarser one) with that cutoff at 510 eV and a search for lower electronic and magnetic states, and are extrapolated from a smearing of 0.1 eV to none. PBEsol, RPBE and optB86b-vdW gave single points on the coarse mesh, with spin only where r²SCAN has moments and with those structures stretched to each one's own lattice, and take r²SCAN's correction for the mesh.", "search": "The potential found 26 forms and tried 128 paths between them. r²SCAN then made 42 relaxations, screened the saddles that could matter by single points, and made 39 climbing-image elastic bands, from bent starts. No saddle's vibrations were calculated. The search lets the guest push out a host atom that stays near, but adds no other defect to the ideal crystal. This is diffusion through the perfect lattice, while in a real film grain boundaries are often much faster.", "definitions": "The migration barrier is the highest saddle of the lowest path found on which the guest can travel without end, over the defect's lowest form. The highest saddle over the guest's own element is the solution energy plus the barrier. The guest comes from body-centred cubic Nb. A relaxation volume is by how much the defect would swell the crystal at a fixed shape (which the bulk modulus also assumes), and directions are on the conventional cell's three axes.", "known_errors": "Interstitials' barriers in compounds haven't been checked against measurements. In tests, a final mesh 1.6 times as dense moved 9 barriers by 0.01 eV on average (0.4% of their size, and 0.03 eV at most), and 21 vacancies' formation energies by 0.03 eV on average (1.4% of their size, and 0.13 eV at most). Cells of twice the size moved 14 barriers by 0.09 eV on average (3.0% of their size, and 0.39 eV at most), and 12 vacancies' formation energies by 0.07 eV on average (2.3% of their size, and 0.29 eV at most). VASP in our DFT code's place moved 7 barriers by 0.01 eV on average (0.3% of their size, and 0.02 eV at most), and 4 vacancies' formation energies by 0.01 eV on average (0.3% of their size, and 0.02 eV at most). The search can miss a lower path or form. Of 53 routes that a test searched again, twice as hard and with other potentials, 4 ended with a saddle or a resting form over 0.1 eV lower, and 2 with one that much higher, by up to 23% of the barrier. ", "host": {"name": "hexagonal VN", "structure": "WC type", "space_group": "P-6m2 (187)", "r²SCAN lattice constants, Å": [2.728, 2.728, 2.633], "r²SCAN bulk modulus, GPa": 359, "supercell": "128 sites, at least 10.53 Å from their images", "formation energy, eV per atom": {"r²SCAN": -1.35, "PBEsol": -1.38, "RPBE": -0.97, "optB86b-vdW": -1.37}, "r²SCAN mean Bader charges, e": {"V": 1.49, "N": -1.49}, "r²SCAN chemical potentials, in eV from the pure elements'": {"V-rich": {"V": 0.0, "N": -2.71}, "N-rich": {"V": -2.71, "N": 0.0}}}, "values": {"migration barrier, eV": {"r²SCAN": 3.03, "PBEsol": 3.11, "RPBE": 2.93, "optB86b-vdW": 3.02}, "solution energy, eV": {"r²SCAN": 9.89, "PBEsol": 9.96, "RPBE": 9.25, "optB86b-vdW": 9.62}, "highest saddle over the guest's own element, eV": {"r²SCAN": 12.92, "PBEsol": 13.06, "RPBE": 12.18, "optB86b-vdW": 12.63}, "directions": "That barrier is for travel within the (0 0 1) plane or any equivalent.", "migration barrier in all three dimensions (an upper bound), eV": {"r²SCAN": 3.41, "PBEsol": 3.28, "RPBE": 3.16, "optB86b-vdW": 3.28}, "with the guest never resting on a host atom's site": {"lowest such form over the lowest of all, eV": {"r²SCAN": 2.46, "PBEsol": 2.47, "RPBE": 2.14, "optB86b-vdW": 2.48}, "migration barrier from that form, eV": {"r²SCAN": 2.57, "PBEsol": 2.37, "RPBE": 2.47, "optB86b-vdW": 2.29}}, "agreement": "r²SCAN, PBEsol, RPBE and optB86b-vdW put the migration barrier from 2.93 to 3.11 eV, a spread of 6% of r²SCAN's value."}, "rates": {"about": "Each is log₁₀ of a rate in s⁻¹, as ν exp(−E/kT) with that functional's energy. ν is 5.1 THz, the frequency in a sine-shaped well of the limiting hop's r²SCAN height, length and mass. That leaves out the entropy and the number of equivalent hops, which can add two or more decades, and an error of 0.1 eV is 0.75 decades at 400 °C.", "one interstitial's passages over the highest saddle": {"100 °C": {"r²SCAN": -28.2, "PBEsol": -29.2, "RPBE": -26.8, "optB86b-vdW": -28.0}, "400 °C": {"r²SCAN": -10.0, "PBEsol": -10.5, "RPBE": -9.2, "optB86b-vdW": -9.9}, "800 °C": {"r²SCAN": -1.5, "PBEsol": -1.9, "RPBE": -1.0, "optB86b-vdW": -1.5}}}, "the lowest form, in r²SCAN": {"form": "The guest is on a site of V, 0.06 Å from its centre. An atom of V (2.9 Å from the guest) lies off the sites, 1.67 Å from an atom of N.", "guest's nearest atoms' distances, Å": {"N": [2.09, 2.11, 2.12, 2.12, 2.14, 2.14], "V": [2.67]}, "guest's Bader charge, e": 1.8, "guest's Bader volume, Å³": 10.3, "guest's moment, μB": 0.0, "relaxation volume, Å³": 24.5, "atoms around the guest (x y z from it, Å)": "N 1.00 -0.58 1.74; N 1.40 -0.81 -1.36; N -1.42 -0.79 -1.37; N -0.03 1.62 -1.37; N -1.48 -0.78 1.33; N -0.07 1.67 1.33; V -0.02 0.01 -2.67; V -1.43 -2.37 -0.03; V 1.34 2.42 -0.03; V -0.21 0.12 2.76; V -2.78 0.02 -0.03; V -1.41 2.39 -0.03; V 2.31 -1.34 1.05; V 1.27 -2.68 -0.20; V 2.95 0.24 -0.20; N -0.06 -3.18 1.29; N 2.72 1.64 1.29; N -2.77 1.60 1.28; N -2.76 1.59 -1.36; N -0.12 -3.17 -1.43; N 2.69 1.69 -1.43"}, "the highest saddle, in r²SCAN": {"on a hop in which": "an atom of V moves 2.48 Å and the guest moves 1.35 Å", "guest's nearest atoms' distances, Å": {"N": [1.91, 1.99, 2.19, 2.28, 2.46], "V": [2.17, 2.2, 2.39]}, "guest's Bader charge, e": 1.44, "guest's Bader volume, Å³": 10.0, "guest's moment, μB": 0.0, "relaxation volume, Å³": 25.5, "atoms around the guest (x y z from it, Å)": "N -0.90 0.83 1.47; N -0.81 0.85 -1.60; V -1.05 -1.86 -0.36; N 0.65 -1.70 1.21; V 1.02 1.94 -0.17; N 0.68 -1.64 -1.44; V 2.21 -0.91 -0.11; N 2.01 0.72 1.21; N 2.05 0.74 -1.46; V -2.13 1.56 -0.10; V -0.75 -0.88 2.53; V -0.72 -0.81 -2.77; V 0.63 1.53 2.54; N -2.15 -1.72 1.26; N -2.25 -1.55 -1.66; V 0.65 1.55 -2.76; V 2.01 -0.86 2.52; V 0.73 -3.34 -0.08; N 0.63 3.14 1.28"}, "path": {"about": "Energies here are r²SCAN's with the quicker settings, over form A, which is the lowest with the final ones. These hops can be repeated without end, and each round advances the guest by 2.73 Å along [1 1 0] on average.", "forms": {"A": {"energy, eV": 0.0, "form": "The guest is on a site of V, 0.06 Å from its centre. An atom of V (2.9 Å from the guest) lies off the sites, 1.67 Å from an atom of N."}, "B": {"energy, eV": 0.21, "form": "The guest is on a site of V, 0.01 Å from its centre. An atom of V (3.1 Å from the guest) lies off the sites, 2.01 Å from an atom of V."}, "C": {"energy, eV": 0.58, "form": "The guest is on a site of V, 0.07 Å from its centre. An atom of V (3.6 Å from the guest) lies off the sites, 1.7 Å from an atom of N."}, "D": {"energy, eV": 0.68, "form": "The guest is on a site of V, 0.12 Å from its centre. An atom of V (2.4 Å from the guest) lies off the sites, 1.69 Å from an atom of N."}, "E": {"energy, eV": 0.55, "form": "The guest is on a site of V, 0.12 Å from its centre. An atom of V (2.4 Å from the guest) lies off the sites, 1.65 Å from an atom of N."}, "F": {"energy, eV": 0.25, "form": "The guest is on a site of V, 0.01 Å from its centre. An atom of V (2.9 Å from the guest) lies off the sites, 1.69 Å from an atom of N."}, "G": {"energy, eV": 0.37, "form": "The guest is on a site of V, 0.04 Å from its centre. Empty or shared site: V (2.6 Å from the guest). An atom of V (2.8 Å from the guest) lies off the sites, 1.75 Å from an atom of V. An atom of V (2.8 Å from the guest) lies off the sites, 1.75 Å from an atom of V."}, "H": {"energy, eV": 3.0, "form": "The guest lies off the sites, 1.36 Å from the nearest. Empty or shared sites: V (1.4 Å from the guest), V (1.4 Å from the guest). An atom of V (2.2 Å from the guest) lies off the sites, 1.86 Å from an atom of N. An atom of V (2.2 Å from the guest) lies off the sites, 1.86 Å from an atom of N."}}, "hops": [{"from": "A", "to": "B", "in which": "an atom of V moves 1.16 Å", "top, eV": 0.44}, {"from": "B", "to": "C", "in which": "an atom of V moves 0.89 Å", "top, eV": 0.67}, {"from": "C", "to": "D", "in which": "an atom of V moves 1.07 Å and an atom of V moves 1.07 Å", "top, eV": 0.9}, {"from": "D", "to": "E", "in which": "an atom of V moves 0.48 Å", "top, eV": 0.68}, {"from": "E", "to": "F", "in which": "an atom of V moves 0.8 Å and an atom of N moves 0.77 Å", "top, eV": 0.7}, {"from": "F", "to": "G", "in which": "an atom of V moves 1.6 Å", "top, eV": 1.13}, {"from": "G", "to": "H", "in which": "an atom of V moves 2.48 Å and the guest moves 1.35 Å", "top, eV": 2.99}, {"from": "H", "to": "G", "in which": "an atom of V moves 2.48 Å and the guest moves 1.35 Å", "top, eV": 2.99}, {"from": "G", "to": "F", "in which": "an atom of V moves 1.6 Å", "top, eV": 1.13}, {"from": "F", "to": "E", "in which": "an atom of V moves 0.8 Å and an atom of N moves 0.77 Å", "top, eV": 0.7}, {"from": "E", "to": "D", "in which": "an atom of V moves 0.48 Å", "top, eV": 0.68}, {"from": "D", "to": "C", "in which": "an atom of V moves 1.07 Å and an atom of V moves 1.07 Å", "top, eV": 0.9}, {"from": "C", "to": "B", "in which": "an atom of V moves 0.89 Å", "top, eV": 0.67}, {"from": "B", "to": "A", "in which": "an atom of V moves 1.16 Å", "top, eV": 0.44}]}, "run_times": ["r²SCAN relaxation of the perfect supercell, in our DFT code (128 atoms): 50 s on 16 vCPUs (AMD EPYC).", "r²SCAN single points at the full cutoff, on the fine mesh with a search for lower electronic states, and on the coarse mesh, in our DFT code (128 atoms): 379 s on 32 vCPUs (AMD EPYC).", "single points in PBEsol, RPBE, optB86b-vdW, in our DFT code (128 atoms): 97 s on 8 vCPUs (AMD EPYC).", "relaxations of a reference crystal or molecule in each functional, in our DFT code, 8 runs (1 to 2 atoms): 7 to 26 s each on 8 vCPUs (AMD EPYC).", "a search for forms and paths with the learned potential PET-OMat-S 1.0, which only proposes structures (129 atoms): 3,064 s on 8 vCPUs (Intel Xeon).", "a stretch of the search for the lowest path, which is many r²SCAN relaxations and elastic bands, in our DFT code (129 atoms): 1,459 s on one H100.", "r²SCAN single points at the full cutoff, on the fine mesh with a search for lower electronic states, and on the coarse mesh, in our DFT code, 7 runs (129 atoms): 34 to 54 s each on one H100.", "single points in PBEsol, RPBE, optB86b-vdW, in our DFT code (129 atoms): 54 s on one H100."]}